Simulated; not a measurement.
{"property": "how strain changes a point defect's energies", "host": "rutile SnO2", "formula": "SnO2", "defect": "Ta on a site of Sn paired with Zn on a site of Sn", "symbol": "Ta_Sn–Zn_Sn", "method": "Plane-wave PAW DFT, in a supercell of 120 sites with one k-point away from Γ, Gaussian smearing of 0.01 eV and no symmetry, at 0 K and without vibrations, dispersion or spin–orbit coupling. Each charge starts from its own lowest site, structure and spin, which a search of many sites, rebonded shapes and random moves had found in r²SCAN and HSE06, without strain and with an older build. HSE06 relaxed the atoms to 0.005 eV/Å without strain, and to 0.01 at each strain of the series. DD-r²SCAN, r²SCAN and HSEsol each moved the atoms again, without strain. Each method has its own lattice and elastic constants, and its cutoff's middle is 510 eV in HSE06, 570 eV in DD-r²SCAN, 570 eV in r²SCAN and 570 eV in HSEsol. DD-r²SCAN is a dielectric-dependent global hybrid on r²SCAN, whose 24.3% of exact exchange is the inverse of r²SCAN's optical permittivity. G₀W₀ gives only the slope of the host's gap, on r²SCAN's orbitals and lattice and among 4×4×4 k-points, and warned that its gap or screening isn't converged. Each relaxed cell was searched for lower electronic states, with an open shell's net spin held. A strained one starts from the unstrained structure and magnetic order, so another form may come lower under strain. Dipoles come from the stress less the perfect supercell's, averaged over the defect's own symmetry. Charged formation energies have Kumagai and Oba's correction, with r²SCAN's static permittivity and its slope in the strain. Their dipoles take the band edge's own slope, in place of the program's estimated offset.", "known_error": "Against measurements, and as a share of their mean size, HSE06 missed the volumes of 12 dopants in Si, Ge, GaAs and diamond by 20% on average, the pressure shifts of 16 levels in Si, Ge, GaAs and InP by 19%, and the traceless dipoles of 6 defects in Si and diamond by 26%, with every clear sign right. Most of those levels' shifts are largely the band's own. No other host was checked, and so no oxide or nitride.", "definitions": "Strain and stress are positive in tension. The conventional cell's a lies along x and its b in the plane of x and y, and tensors are listed as xx, yy, zz, yz, xz and xy. The elastic dipole is minus the formation energy's slope in the strain, with the atoms' chemical potentials fixed. The relaxation volume is that energy's slope in the pressure, where 1 Å³ is 6.24 meV/GPa. It's the crystal's change of volume at a fixed number of sites. An atom's listed neighbours are only its nearest, and may leave out bonds that are over about a tenth longer. A charged defect's values depend on where its electrons go, and have the Fermi level tied to the valence band's top unless they name the conduction band. Where a strain splits either edge, dipoles and slopes take its mean, while the series takes the highest valence state and the lowest conduction one. Under biaxial strain the crystal is a film on the named plane with a free face, and under uniaxial stress a bar along the named direction with free sides, both by linear elasticity. Slopes are for the printed orientation under each equivalent plane or direction. The series takes at each sign the one that lowers the energy most, as if the defect could turn. Each charge is oriented and turned by itself, so the difference of two charges' printed slopes needn't be a level's. The values hold only for the printed form and its copies under the host's symmetry. Any form on an unlike site or along an unlike bond wasn't strained, though it can lie close in energy and have slopes of the other sign.", "notes": ["All the methods share a supercell and k-point that needn't have the host's symmetry. Where an unpaired electron has nearly equal orbitals to choose from, that can pick one or turn the dipole.", "r²SCAN has no value for the charge +1, since its spin was shared out differently.", "r²SCAN has no value for the charge 0, since its spin was shared out differently."], "host_crystal": {"space_group": "P4_2/mnm", "a_b_c_Å": {"HSE06": [4.755, 4.755, 3.188], "DD-r²SCAN": [4.721, 4.721, 3.172], "r²SCAN": [4.76, 4.76, 3.201], "HSEsol": [4.718, 4.718, 3.172]}, "volume_per_atom_Å3": {"HSE06": 12.01, "DD-r²SCAN": 11.78, "r²SCAN": 12.08, "HSEsol": 11.77}, "bulk_modulus_GPa": {"HSE06": 206, "DD-r²SCAN": 227, "r²SCAN": 203, "HSEsol": 220}, "elastic_constants_in_HSE06_GPa": {"C11": 259, "C12": 173, "C13": 155, "C33": 454, "C44": 101, "C66": 206}, "band_gap_eV": {"HSE06": 2.94, "DD-r²SCAN": 4.32, "r²SCAN": 1.78, "HSEsol": 3.08}, "gap_under_pressure_meV_per_GPa": {"HSE06": 55.0, "DD-r²SCAN": 53.7, "r²SCAN": 53.5, "HSEsol": 53.4, "G₀W₀": 69.0}, "dipole_to_add_per_unit_charge_for_the_conduction_band_in_HSE06_eV": [10.5, 10.5, 15.2, 0.0, 0.0, 0.0]}, "states": [{"charge": 1, "net_spin_μB": 2, "structure_in_HSE06": {"point_group_within_0.04_Å": "1", "in_words": "One Zn has 3 O at 1.93 to 2.04 Å and 2 O at 2.21 to 2.29 Å, and lies 0.35 Å from a site of Sn, which in the perfect crystal has 6 neighbours at a mean 2.06 Å. One Ta has 6 O at 1.86 to 2.08 Å, and lies on a site of Sn, which in the perfect crystal has 6 neighbours at a mean 2.06 Å. The largest moments, in μB, are 0.87 on O and 0.87 on O.", "nearest_atoms_Å": ["Zn 0.03 -0.18 1.54", "Ta -0.03 0.18 -1.54", "O -0.97 1.12 -0.23", "O 0.94 -0.77 -0.19", "O -1.54 -1.30 1.54", "O 0.95 -0.76 3.19", "O -1.44 -1.27 -1.64", "O 1.42 1.61 -1.64", "O -0.92 1.07 -3.17", "O 0.89 -0.73 -3.17", "O 1.36 1.59 1.54", "O -0.96 1.10 3.16"]}, "Bader_charges_and_volumes_in_HSE06": "Zn +1.43 e and 9.1 Å³; Ta +3.13 e and 9.0 Å³; the perfect host's O -1.32 e and 13.1 Å³; the perfect host's Sn +2.64 e and 9.8 Å³", "elastic_dipole_eV": {"HSE06": [1.9, 1.2, 0.8, -0.8, 0.6, -1.6], "DD-r²SCAN": [2.0, 1.4, 0.7, -0.7, 0.6, -1.7], "HSEsol": [1.2, 0.5, -0.3, -0.7, 0.5, -1.9]}, "relaxation_volume_Å3": {"HSE06": 1.1, "DD-r²SCAN": 1.1, "HSEsol": 0.5}, "relaxation_volume_with_the_Fermi_level_at_the_conduction_band_Å3": {"HSE06": 9.9, "DD-r²SCAN": 9.7, "HSEsol": 9.0}, "slopes_of_the_formation_energy": {"meV_per_%_of_biaxial_strain": {"(0 0 1)": {"HSE06": -26, "DD-r²SCAN": -30, "HSEsol": -19}}, "meV_per_%_of_strain_under_uniaxial_stress": {"[1 0 0]": {"HSE06": -10, "DD-r²SCAN": -11, "HSEsol": -10}, "[0 1 0]": {"HSE06": 0, "DD-r²SCAN": -1, "HSEsol": 2}}}}, {"charge": 0, "net_spin_μB": 1, "structure_in_HSE06": {"point_group_within_0.04_Å": "m", "in_words": "One Zn has 4 O at 2.00 to 2.09 Å and 2 O at 2.25 to 2.38 Å, and lies 0.23 Å from a site of Sn, which in the perfect crystal has 6 neighbours at a mean 2.06 Å. One Ta has 6 O at 1.86 to 2.09 Å, and lies on a site of Sn, which in the perfect crystal has 6 neighbours at a mean 2.06 Å. The largest moments, in μB, are 0.86 on O.", "nearest_atoms_Å": ["Zn 0.08 -0.08 1.54", "Ta -0.08 0.08 -1.54", "O -1.03 1.03 -0.25", "O 0.88 -0.88 -0.21", "O 0.87 -0.88 3.20", "O -1.50 -1.35 -1.65", "O 1.35 1.50 -1.65", "O 1.34 1.53 1.54", "O -1.52 -1.36 1.54", "O -0.98 0.98 -3.18", "O 0.83 -0.83 -3.18", "O -1.02 1.02 3.17"]}, "Bader_charges_and_volumes_in_HSE06": "Zn +1.43 e and 9.1 Å³; Ta +3.12 e and 9.0 Å³", "elastic_dipole_eV": {"HSE06": [1.0, 1.0, -2.3, -0.9, 0.9, -6.3], "DD-r²SCAN": [1.2, 1.2, -2.4, -0.9, 0.9, -6.7], "HSEsol": [0.5, 0.5, -3.1, -0.8, 0.8, -6.3]}, "relaxation_volume_Å3": {"HSE06": 0.3, "DD-r²SCAN": 0.4, "HSEsol": -0.1}, "slopes_of_the_formation_energy": {"meV_per_%_of_biaxial_strain": {"(0 0 1)": {"HSE06": -35, "DD-r²SCAN": -40, "HSEsol": -32}}, "meV_per_%_of_strain_under_uniaxial_stress": {"[1 0 0], [0 1 0]": {"HSE06": -7, "DD-r²SCAN": -8, "HSEsol": -6}}}}, {"charge": -1, "net_spin_μB": 0, "structure_in_HSE06": {"point_group_within_0.1_Å": "mm2", "in_words": "One Zn has 4 O at 2.05 to 2.06 Å and 2 O at 2.30 Å, and lies on a site of Sn, which in the perfect crystal has 6 neighbours at a mean 2.06 Å. One Ta has 6 O at 1.87 to 2.09 Å, and lies on a site of Sn, which in the perfect crystal has 6 neighbours at a mean 2.06 Å.", "nearest_atoms_Å": ["Zn 0.00 0.00 1.58", "Ta 0.00 0.00 -1.58", "O -0.95 0.95 -0.28", "O 0.95 -0.95 -0.28", "O -1.43 -1.43 -1.70", "O 1.43 1.43 -1.70", "O 1.45 1.46 1.47", "O 0.94 -0.94 3.15", "O -1.45 -1.46 1.47", "O -0.94 0.94 3.15", "O 0.90 -0.91 -3.24", "O -0.90 0.91 -3.24"]}, "Bader_charges_and_volumes_in_HSE06": "Zn +1.43 e and 9.1 Å³; Ta +3.11 e and 9.0 Å³", "elastic_dipole_eV": {"HSE06": [0.3, 0.3, -2.3, 0.0, 0.0, -1.6], "DD-r²SCAN": [0.4, 0.4, -2.6, 0.0, 0.0, -1.8], "r²SCAN": [-0.5, -0.5, -3.4, 0.0, 0.0, -1.8], "HSEsol": [-0.1, -0.1, -3.2, 0.0, 0.0, -1.9]}, "relaxation_volume_Å3": {"HSE06": -0.1, "DD-r²SCAN": -0.1, "r²SCAN": -0.8, "HSEsol": -0.5}, "relaxation_volume_with_the_Fermi_level_at_the_conduction_band_Å3": {"HSE06": -9.0, "DD-r²SCAN": -8.7, "r²SCAN": -9.4, "HSEsol": -9.0}, "slopes_of_the_formation_energy": {"meV_per_%_of_biaxial_strain": {"(0 0 1)": {"HSE06": -21, "DD-r²SCAN": -25, "r²SCAN": -14, "HSEsol": -20}}, "meV_per_%_of_strain_under_uniaxial_stress": {"[1 0 0], [0 1 0]": {"HSE06": -4, "DD-r²SCAN": -5, "r²SCAN": -3, "HSEsol": -4}}}}], "levels": [{"transition": "(+1/0)", "above_the_valence_band_eV": {"HSE06": 0.44, "DD-r²SCAN": 1.1, "HSEsol": 0.36}, "growth_of_its_distance_from_the_valence_band_meV_per_GPa": {"HSE06": -5, "DD-r²SCAN": -5, "HSEsol": -4}, "growth_of_its_distance_from_the_conduction_band_meV_per_GPa": {"HSE06": 60, "DD-r²SCAN": 58, "HSEsol": 57}}, {"transition": "(0/-1)", "above_the_valence_band_eV": {"HSE06": 0.9, "DD-r²SCAN": 1.56, "HSEsol": 0.82}, "growth_of_its_distance_from_the_valence_band_meV_per_GPa": {"HSE06": -3, "DD-r²SCAN": -3, "HSEsol": -2}, "growth_of_its_distance_from_the_conduction_band_meV_per_GPa": {"HSE06": 58, "DD-r²SCAN": 57, "HSEsol": 56}}], "agreement_of_the_methods": "Each of the defect's volumes and slopes has 3 to 4 methods. Of the 11 that aren't close to zero, they agree on every sign, and their range is a median 21% of the largest size. They agree on the order of the charges' volumes.", "series_in_HSE06": {"hydrostatic_pressure": {"volume_change_%": [-1.5, 0.0, 1.5], "pressure_GPa": [3.22, 0.0, -2.96], "band_gap_eV": [3.117, 2.944, 2.778], "charge_+1": {"change_in_formation_energy_meV": [16, 0, -26], "the_same_at_the_conduction_band_meV": [189, 0, -192], "mean_distance_from_Zn_to_its_3_nearest_O_Å": [1.98, 1.983, 1.983], "mean_distance_from_Ta_to_its_6_nearest_O_Å": [1.991, 1.998, 2.006]}, "charge_0": {"change_in_formation_energy_meV": [3, 0, -10], "mean_distance_from_Zn_to_its_4_nearest_O_Å": [2.035, 2.048, 2.06], "mean_distance_from_Ta_to_its_5_nearest_O_Å": [1.969, 1.976, 1.983]}, "charge_-1": {"change_in_formation_energy_meV": [-5, 0, 0], "mean_distance_from_Zn_to_its_4_nearest_O_Å": [2.042, 2.055, 2.069], "mean_distance_from_Ta_to_its_6_nearest_O_Å": [1.989, 1.996, 2.004]}, "(+1/0)_above_the_valence_band_eV": [0.425, 0.438, 0.454], "(0/-1)_above_the_valence_band_eV": [0.889, 0.898, 0.907]}, "biaxial_strain_on_(0 0 1)": {"strain_%": [-2.0, -1.0, 0.0, 1.0, 2.0], "stress_GPa": [-6.99, -3.38, 0.0, 3.14, 6.02], "volume_change_per_unit_strain": 1.32, "band_gap_eV": [3.184, 3.058, 2.944, 2.844, 2.76], "rise_of_the_valence_top_beyond_its_mean_slope_meV": [-8, -2, 0, -2, -9], "charge_+1": {"change_in_formation_energy_meV": [28, 20, 0, -31, -74], "the_same_at_the_conduction_band_meV": [268, 134, 0, -131, -258], "mean_distance_from_Zn_to_its_3_nearest_O_Å": [1.979, 1.981, 1.983, 1.981, 1.978], "mean_distance_from_Ta_to_its_6_nearest_O_Å": [1.985, 1.992, 1.998, 2.005, 2.011]}, "charge_0": {"change_in_formation_energy_meV": [56, 32, 0, -38, -82], "mean_distance_from_Zn_to_its_4_nearest_O_Å": [2.023, 2.035, 2.048, 2.061, 2.075], "mean_distance_from_Ta_to_its_5_nearest_O_Å": [1.962, 1.969, 1.976, 1.983, 1.99]}, "charge_-1": {"change_in_formation_energy_meV": [33, 19, 0, -24, -53], "mean_distance_from_Zn_to_its_4_nearest_O_Å": [2.024, 2.039, 2.055, 2.072, 2.089], "mean_distance_from_Ta_to_its_6_nearest_O_Å": [1.984, 1.99, 1.996, 2.003, 2.009]}, "(+1/0)_above_the_valence_band_eV": [0.466, 0.45, 0.438, 0.431, 0.429], "(0/-1)_above_the_valence_band_eV": [0.874, 0.885, 0.898, 0.913, 0.927]}, "uniaxial_stress_along_[1 0 0]_unless_another_is_named": {"strain_%": [-1.0, 0.0, 1.0], "stress_GPa": [-1.34, 0.0, 1.36], "volume_change_per_unit_strain": 0.27, "band_gap_eV": [2.968, 2.944, 2.923], "charge_+1": {"direction": ["[0 1 0]", null, "[1 0 0]"], "change_in_formation_energy_meV": [-4, 0, -14], "the_same_at_the_conduction_band_meV": [20, 0, -36], "mean_distance_from_Zn_to_its_3_nearest_O_Å": [1.982, 1.983, 1.982], "mean_distance_from_Ta_to_its_6_nearest_O_Å": [1.997, 1.998, 2.0]}, "charge_0": {"change_in_formation_energy_meV": [6, 0, -8], "mean_distance_from_Zn_to_its_4_nearest_O_Å": [2.045, 2.048, 2.051], "mean_distance_from_Ta_to_its_5_nearest_O_Å": [1.974, 1.976, 1.977]}, "charge_-1": {"change_in_formation_energy_meV": [6, 0, -2], "mean_distance_from_Zn_to_its_4_nearest_O_Å": [2.052, 2.055, 2.059], "mean_distance_from_Ta_to_its_6_nearest_O_Å": [1.995, 1.996, 1.998]}, "(+1/0)_above_the_valence_band_eV": [0.447, 0.438, 0.445], "(0/-1)_above_the_valence_band_eV": [0.899, 0.898, 0.903]}}, "run_times": ["HSE06 relaxation and search for lower states of the perfect supercell, in the DFT code (120 atoms): 27 s on one H200.", "HSE06 relaxation and search for lower states, in the DFT code, 3 runs (120 atoms): 34 to 43 s each on one H100.", "HSE06 relaxations and searches for lower states under strain of the perfect supercell, in the DFT code, 3 runs (120 atoms): 38 to 43 s each on one H200.", "HSE06 relaxations and searches for lower states under strain of the perfect supercell, in the DFT code (120 atoms): 67 s on one H100.", "HSE06 relaxations and searches for lower states under strain, in the DFT code, 3 runs (120 atoms): 180 to 226 s each on one H100.", "DD-r²SCAN relaxation and search for lower states of the perfect supercell, in the DFT code (120 atoms): 31 s on one H200.", "DD-r²SCAN relaxation and search for lower states, in the DFT code, 3 runs (120 atoms): 37 to 60 s each on one H100.", "r²SCAN relaxation and search for lower states of the perfect supercell, in the DFT code (120 atoms): 69 s on 8 vCPUs (AMD EPYC).", "r²SCAN relaxation and search for lower states, in the DFT code, 3 runs (120 atoms): 213 to 801 s each on 8 vCPUs (AMD EPYC 9755).", "HSEsol relaxation and search for lower states of the perfect supercell, in the DFT code (120 atoms): 30 s on one H200.", "HSEsol relaxation and search for lower states, in the DFT code, 3 runs (120 atoms): 38 to 68 s each on one H100."]}